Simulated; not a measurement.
{"series": "Competing phases: rock-salt MO, stress-free", "what_changes": "M", "about": "These values are gathered from the members' own records, and the series may have further members that aren't given here. A pair of members is compared in the methods that have both. The methods disagree on it if two put it in opposite orders, each by more than any stated margin, and it's otherwise too close to tell if one is within that margin. Signs are counted likewise. A percentage is null where the mean size is within the margin. Agreement between methods doesn't show that they're right.", "quantities": [{"quantity": "the wurtzite phase's energy over the rock-salt one's, in meV per formula unit", "methods_and_checks": ["DFT in VASP at 0 K, in small ordered cells, from structures that the learned potential PET-MAD proposed. Each functional has its own relaxations, but for HSE06, which is on the r²SCAN+rVV10 structures. Of the checks against measurements that bear on such cells, r²SCAN+rVV10 passed 1 and missed none, as the members' records say."], "members": [{"member": "Ba", "r²SCAN+rVV10": 135.4, "PBEsol": 55.8, "LDA": 90.8, "HSE06": 29.7}, {"member": "Be", "note": "From one start PBEsol relaxed the rock-salt cell into another structure, 86 meV per formula unit lower. From some starts the learned potential relaxed the rock-salt cell into another structure, which it put about 986 meV per formula unit lower, so that cell is probably only metastable.", "PBEsol": -853.3, "LDA": -869.1}, {"member": "Ca", "r²SCAN+rVV10": 241.4, "PBEsol": 179.7, "LDA": 222.0, "HSE06": 160.7}, {"member": "Mg", "r²SCAN+rVV10": 155.3, "PBEsol": 132.8, "LDA": 162.3, "HSE06": 102.7}, {"member": "Sr", "r²SCAN+rVV10": 214.8, "PBEsol": 147.6, "LDA": 186.8, "HSE06": 126.9}, {"member": "Zn", "r²SCAN+rVV10": -148.6, "PBEsol": -226.9, "LDA": -218.6, "HSE06": -268.8}], "agreement": {"margin": 1.5, "all methods": {"on_each_member's_sign": {"agree": 6, "disagree": 0}, "on_each_pair's_order": {"agree": 15, "disagree": 0}}, "LDA against PBEsol": {"on_each_member's_sign": {"agree": 6, "disagree": 0}, "on_each_pair's_order": {"agree": 15, "disagree": 0}, "mean_difference": 23.1, "mean_absolute_difference_as_percent_of_the_mean_size": 10.7, "mean_absolute_difference_in_changes_between_members_as_percent_of_their_mean_size": 6.1}, "r²SCAN+rVV10 against PBEsol": {"on_each_member's_sign": {"agree": 5, "disagree": 0}, "on_each_pair's_order": {"agree": 10, "disagree": 0}, "mean_difference": 61.9, "mean_absolute_difference_as_percent_of_the_mean_size": 41.6, "mean_absolute_difference_in_changes_between_members_as_percent_of_their_mean_size": 14.5}, "HSE06 against PBEsol": {"on_each_member's_sign": {"agree": 5, "disagree": 0}, "on_each_pair's_order": {"agree": 10, "disagree": 0}, "mean_difference": -27.6, "mean_absolute_difference_as_percent_of_the_mean_size": 18.6, "mean_absolute_difference_in_changes_between_members_as_percent_of_their_mean_size": 6.1}}}]}